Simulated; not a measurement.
{"series": "Adsorption of Hacac on bare HfO₂", "what_changes": "its form and face", "about": "These values are gathered from the members' own records, and the series may have further members that aren't given here. A pair of members is compared in the methods that have both. The methods disagree on it if two put it in opposite orders, each by more than any stated margin, and it's otherwise too close to tell if one is within that margin. Signs are counted likewise. A percentage is null where the mean size is within the margin. Agreement between methods doesn't show that they're right.", "quantities": [{"quantity": "adsorption energy, in eV", "methods_and_checks": ["Plane-wave PAW DFT, with one adsorbate in a periodic slab's cell. A learned potential proposed the poses, r²SCAN+rVV10 relaxed the best, and the other functionals took its lowest structure, which they relaxed again on metals and left as it was elsewhere, so another form may be lower in them. Each value is for the lowest structure found in which the adsorbate stays whole, counted from the clean slab and the free adsorbate, and is negative for binding. A member that reacted in every start, or in effect in its lowest structure, is missing. Reactions weren't searched for and no barrier was calculated, so a member with no remark on a lower product may be only metastable too. Members can also differ in their cell, as each one's coverage shows, and unlike surfaces in their slab's thickness and in how fully they're ended."], "members": [{"member": "bare monoclinic HfO₂(-111)", "note": "0.8 per nm²; O bonded to the surface's Hf at 2.23 Å; the search also met a lower product of a reaction, at -2.88 eV in r²SCAN+rVV10", "r²SCAN+rVV10": -2.18, "rev-vdW-DF2": -1.72, "RPBE-D3": -1.23, "HSE06-D3": -2.23, "ωB97M-V": -2.46}, {"member": "bare monoclinic HfO₂(001)", "note": "0.9 per nm²; O bonded to the surface's Hf at 2.00 Å, with 1 Hf–O bond of the slab opened; counted from a metastable form of the clean slab; the search also met a lower product of a reaction, at -4.17 eV in r²SCAN+rVV10", "r²SCAN+rVV10": -2.82, "rev-vdW-DF2": -2.3, "RPBE-D3": -1.81, "HSE06-D3": -2.95, "ωB97M-V": -3.05}, {"member": "bare amorphous HfO₂", "note": "0.8 per nm²; O bonded to the surface's Hf at 2.03 Å; the search also met a lower product of a reaction, at -3.16 eV in r²SCAN+rVV10; its class is unchecked against measurements", "r²SCAN+rVV10": -2.39, "rev-vdW-DF2": -1.97, "RPBE-D3": -1.62, "HSE06-D3": -2.49, "ωB97M-V": -2.64}], "agreement": {"margin": 0.05, "all methods": {"on_each_member's_sign": {"agree": 3, "disagree": 0}, "on_each_pair's_order": {"agree": 3, "disagree": 0}}, "rev-vdW-DF2 against r²SCAN+rVV10": {"on_each_member's_sign": {"agree": 3, "disagree": 0}, "on_each_pair's_order": {"agree": 3, "disagree": 0}, "mean_difference": 0.467, "mean_absolute_difference_as_percent_of_the_mean_size": 18.9, "mean_absolute_difference_in_changes_between_members_as_percent_of_their_mean_size": 15.6}, "RPBE-D3 against r²SCAN+rVV10": {"on_each_member's_sign": {"agree": 3, "disagree": 0}, "on_each_pair's_order": {"agree": 3, "disagree": 0}, "mean_difference": 0.91, "mean_absolute_difference_as_percent_of_the_mean_size": 36.9, "mean_absolute_difference_in_changes_between_members_as_percent_of_their_mean_size": 37.5}, "HSE06-D3 against r²SCAN+rVV10": {"on_each_member's_sign": {"agree": 3, "disagree": 0}, "on_each_pair's_order": {"agree": 3, "disagree": 0}, "mean_difference": -0.0933, "mean_absolute_difference_as_percent_of_the_mean_size": 3.8, "mean_absolute_difference_in_changes_between_members_as_percent_of_their_mean_size": 12.5}, "ωB97M-V against r²SCAN+rVV10": {"on_each_member's_sign": {"agree": 3, "disagree": 0}, "on_each_pair's_order": {"agree": 3, "disagree": 0}, "mean_difference": -0.253, "mean_absolute_difference_as_percent_of_the_mean_size": 10.3, "mean_absolute_difference_in_changes_between_members_as_percent_of_their_mean_size": 7.8}}}]}